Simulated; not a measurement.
{"series": "Adsorption of oxidants on hydroxylated bixbyite Y₂O₃(111), with 3.1 bridging OH per nm²", "what_changes": "the oxidant", "about": "These values are gathered from the members' own records, and the series may have further members that aren't given here. A pair of members is compared in the methods that have both. The methods disagree on it if two put it in opposite orders, each by more than any stated margin, and it's otherwise too close to tell if one is within that margin. Signs are counted likewise. A percentage is null where the mean size is within the margin. Agreement between methods doesn't show that they're right.", "quantities": [{"quantity": "adsorption energy, in eV", "methods_and_checks": ["Plane-wave PAW DFT, with one adsorbate in a periodic slab's cell. A learned potential proposed the poses, r²SCAN+rVV10 relaxed the best, and the other functionals took its lowest structure, which they relaxed again on metals and left as it was elsewhere, so another form may be lower in them. Each value is for the lowest structure found in which the adsorbate stays whole, counted from the clean slab and the free adsorbate, and is negative for binding. A member that reacted in every start, or in effect in its lowest structure, is missing. Reactions weren't searched for and no barrier was calculated, so a member with no remark on a lower product may be only metastable too. Members can also differ in their cell, as each one's coverage shows, and unlike surfaces in their slab's thickness and in how fully they're ended."], "members": [{"member": "H2O", "note": "0.5 per nm²; O bonded to the surface's Y at 2.41 Å, hydrogen-bonded, with 1 Y–O bond of the slab opened; the search also met a lower product of a reaction, at -1.14 eV in r²SCAN+rVV10; its class is unchecked against measurements", "r²SCAN+rVV10": -1.07, "rev-vdW-DF2": -0.98, "RPBE-D3": -0.91, "HSE06-D3": -1.08, "ωB97M-V": -1.0}, {"member": "H2O2", "note": "0.5 per nm²; O bonded to the surface's Y at 2.42 Å, hydrogen-bonded, with 1 Y–O bond of the slab opened; the search also met a lower product of a reaction, at -2.25 eV in r²SCAN+rVV10; its class is unchecked against measurements", "r²SCAN+rVV10": -1.5, "rev-vdW-DF2": -1.38, "RPBE-D3": -1.25, "HSE06-D3": -1.48, "ωB97M-V": -1.38}, {"member": "O2", "note": "0.5 per nm²; O bonded to the surface's Y at 2.83 Å; its class is unchecked against measurements; its own record has a doubt", "r²SCAN+rVV10": -0.28, "rev-vdW-DF2": -0.26, "RPBE-D3": -0.14, "HSE06-D3": -0.12}, {"member": "O3", "note": "0.5 per nm²; O bonded to the surface's Y at 2.45 Å; its class is unchecked against measurements; its own record has a doubt", "r²SCAN+rVV10": -1.52, "rev-vdW-DF2": -1.27, "RPBE-D3": -0.96, "HSE06-D3": -1.09}, {"member": "N2O", "note": "0.5 per nm²; O bonded to the surface's Y at 2.75 Å; its class is unchecked against measurements", "r²SCAN+rVV10": -0.39, "rev-vdW-DF2": -0.27, "RPBE-D3": -0.18, "HSE06-D3": -0.35, "ωB97M-V": -0.38}, {"member": "CO2", "note": "0.5 per nm²; O bonded to the surface's Y at 2.37 Å; its class is unchecked against measurements", "r²SCAN+rVV10": -1.78, "rev-vdW-DF2": -1.47, "RPBE-D3": -1.02, "HSE06-D3": -1.82, "ωB97M-V": -1.79}], "agreement": {"margin": 0.05, "all methods": {"on_each_member's_sign": {"agree": 6, "disagree": 0}, "on_each_pair's_order": {"agree": 11, "disagree": 1, "too_close_to_tell": 3}}, "rev-vdW-DF2 against r²SCAN+rVV10": {"on_each_member's_sign": {"agree": 6, "disagree": 0}, "on_each_pair's_order": {"agree": 13, "disagree": 0, "too_close_to_tell": 2}, "mean_difference": 0.152, "mean_absolute_difference_as_percent_of_the_mean_size": 13.9, "mean_absolute_difference_in_changes_between_members_as_percent_of_their_mean_size": 17.0}, "RPBE-D3 against r²SCAN+rVV10": {"on_each_member's_sign": {"agree": 6, "disagree": 0}, "on_each_pair's_order": {"agree": 11, "disagree": 1, "too_close_to_tell": 3}, "mean_difference": 0.347, "mean_absolute_difference_as_percent_of_the_mean_size": 31.8, "mean_absolute_difference_in_changes_between_members_as_percent_of_their_mean_size": 38.3}, "HSE06-D3 against r²SCAN+rVV10": {"on_each_member's_sign": {"agree": 6, "disagree": 0}, "on_each_pair's_order": {"agree": 13, "disagree": 0, "too_close_to_tell": 2}, "mean_difference": 0.1, "mean_absolute_difference_as_percent_of_the_mean_size": 10.7, "mean_absolute_difference_in_changes_between_members_as_percent_of_their_mean_size": 25.4}, "ωB97M-V against r²SCAN+rVV10": {"on_each_member's_sign": {"agree": 4, "disagree": 0}, "on_each_pair's_order": {"agree": 6, "disagree": 0}, "mean_difference": 0.0475, "mean_absolute_difference_as_percent_of_the_mean_size": 4.4, "mean_absolute_difference_in_changes_between_members_as_percent_of_their_mean_size": 9.8}}}]}